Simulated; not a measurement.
{"material": "I4₁/amd YSi₂(001) on Fd-3m MgAl₂O₄(100)", "family": "metals on semiconductors and insulators", "design": {"substrate": "MgAl2O4", "film": "YSi2", "fit": 1}, "method": "One abrupt interface between two stoichiometric slabs in vacuum, at 0 K, with the film strained to the substrate. Indices are on the axes of each space group's standard setting. Each crystal was relaxed beforehand in r²SCAN+rVV10 in VASP. The learned potential PET-MAD ranked its faces and endings, and with D3 chose the arrangement, and but for magnetic metals and some other magnets set the film's thinning and inner displacements and each slab's far face, which DFT holds as they are. r²SCAN+rVV10 in our DFT code (PAW, 480 eV, dipole correction) relaxed up to 6 Å on each side of the interface, and the same atoms of each slab alone, for up to three pairs of endings. The values are those of the pair with the highest work of separation less the cost of its two cuts, which is the potential's less what the bare slabs gain in DFT. That pair's bare substrate is then looked up in a table, made once beforehand, of the slabs that this library's calculations relaxed for the same cut of that face. The lowest in the same cell and on the same k-mesh is taken, unless one on another mesh, or in a smaller cell that tiles this one, is clearly lower. Any with more paired anions is passed over. The table's slab is run as it stands, in this cell and on this k-mesh, and here it's 0.81 J/m² lower than the search's own. So the work of separation, the substrate's bare levels and the dipole are that slab's. The bare film is the search's own, and may not be its lowest. The field that carries the joined cell's band edges to the interface is still fitted with the search's own slab. Band edges are those of the unstrained bulk crystals in HSE06, plus any spin–orbit shift, lined up by the atoms' potentials in each slab's middle, and followed to the interface along any field there.", "check_against_measurements": {"summary": "The barriers were compared with published measurements on 249 pairs, whatever face was measured and with a pair's two barriers related by its measured gap, and were 0.45 eV off for electrons and 0.53 for holes (root mean square), with the largest misses on wide gaps. Their differences between two substrates under one metal beat predicting none, though for electrons only narrowly without the gaps of over 5 eV, but those between two metals on one substrate didn't: they were 0.44 eV off against 0.38, though 70% of those measured at 0.2 eV or more had the right sign. The works were compared with those of 62 pairs, mostly from liquid drops on ceramics or glass and then raised by 28% (the median by which the solid metals' calculated surface energies exceed their liquids' measured surface tensions), and were 0.76 J/m² too high on average, most of all on nitrides, SiC and diamond, and their differences were worse than predicting none (1.04 against 0.54 J/m²). The dipole is unchecked. Where two metals' barriers were calculated to differ by 0.65 eV or more, the measured difference was typically a third of that, so a ranking of metals is the calculation's, and may not hold in real contacts. The 25 electron barriers that were calculated at 0.6 eV or less, with 1.5 eV or more for holes, were 0.5 eV too low on average. About a fifth of the library was added after this comparison: most of its magnets, ordered alloys and semimetals, every crystal of over 24 atoms, and those with Pr, Nd or a noble gas. Eleven electron barriers with those metals, seven of them Cr's, were then 0.77 eV off, or 0.43 without Cr on BN, which was 2.2 eV too low. Three more were stopped unfinished.", "properties": {"electron barrier": {"bar": "missed, with an error in a change of substrate of 0.63 eV, against a bar of 0.40 and 1.31 for predicting no change", "least_change_taken_as_resolved": "0.65 eV"}, "hole barrier": {"bar": "missed, with an error in a change of substrate of 0.80 eV, against a bar of 0.40 and 1.71 for predicting no change", "least_change_taken_as_resolved": "0.8 eV"}}, "failed": {"a barrier's change between two metals on one substrate": "an error of 0.44 eV, against a bar of 0.40 and 0.38 for predicting no change", "work of separation": "an error in a change of 1.04 J/m², against a bar of 0.45 and 0.54 for predicting no change"}}, "known_limit": "Against measurements of liquid metals on crystals with a gap, this method's works of separation did worse than predicting no change. They are those of ideal, clean faces, and can be many times the measured ones, above all on diamond, SiC and nitrides. Our DFT code often warns that a k-mesh, which is shifted off Γ, lacks the crystal's symmetry. For 107 bulk crystals with that warning, the HSE06 gaps were within 0.1 eV of VASP's. Its effect on the slabs is untested.", "warnings": ["Nothing tests how far the two crystals would react in time, or whether this interface could be grown. Other faces, endings or oxygen contents can give very different values."], "caution": "Some of these results are doubtful; see the notes after them.", "substrate": {"formula": "MgAl2O4", "space_group": "Fd-3m", "lattice_lengths_A": [8.062, 8.062, 8.062], "face": "(100)", "cells_in_the_ending": 1, "outer_planes_before_relaxing": "AlO₂, Mg at 1.1 Å, Al₂O₄ at 2.1 Å (the cut goes through a plane of Al₂O₄, and leaves it partly filled, with AlO₂)", "on_the_relaxed_bare_face": "each element's outermost atom lies at a depth of 0.0 Å for O, 1.0 Å for Al and 1.2 Å for Mg", "hse06_gap_eV": 7.27, "r2scan_rvv10_gap_without_spin_orbit_coupling_eV": 6.22, "spin_orbit_coupling_included": false, "bare_ionisation_energy_eV": 8.99, "bare_electron_affinity_eV": 1.72}, "film": {"formula": "YSi2", "space_group": "I4_1/amd", "lattice_lengths_A": [3.953, 3.953, 14.593], "face": "(001)", "cells_in_the_ending": 1, "outer_planes_before_relaxing": "Si, Y at 1.2 Å, Si at 2.4 Å", "on_the_relaxed_bare_face": "each element's outermost atom lies at a depth of 0.0 Å for Si and 1.1 Å for Y", "note": "The lattice lengths are the unstrained crystal's, and the bare levels the strained film's.", "bare_work_function_eV": 4.59}, "fit": "2 cells of YSi₂(001) on 1 of MgAl₂O₄(100), with [110] along [011], in 32.5 Å² and 87 atoms; the film is strained by +2.0% and +2.0% in the plane and −3.0% along its normal", "values": {"electron_barrier_eV": null, "hole_barrier_eV": null, "work_of_separation_J_per_m2": null, "shortest_distance_across_A": null, "interface_dipole_eV": null}, "standard_errors": {}, "definitions": {"electron_barrier_eV": "The substrate's conduction edge less the Fermi level.", "hole_barrier_eV": "The Fermi level less the substrate's valence edge.", "work_of_separation_J_per_m2": "The energy to part the interface into two relaxed slabs, with the film still strained.", "shortest_distance_across_A": "The shortest distance between an atom of the substrate and one of the film.", "interface_dipole_eV": "How far joining raises the film's levels against the substrate's, from where a common vacuum level puts them."}, "search": ["MgAl₂O₄ ends, before relaxing and in one cell of its face, in AlO₂, Mg at 1.1 Å, Al₂O₄ at 2.1 Å (the cut goes through a plane of Al₂O₄, and leaves it partly filled, with AlO₂)", "YSi₂ ends, before relaxing and in one cell of its face, in Si, Y at 1.2 Å, Si at 2.4 Å"], "other_endings": [], "bonding": null, "structure": {"cell_A": [[5.7, 0.0, 0.0], [0.0, 5.7, 0.0], [0.0, 0.0, 46.08]], "symbols": "O Al O Mg O O Al Al O O Mg O O Al Al O O Mg O O Al Al O O Mg O O Al Al O O Mg O O Al Al O O Mg O O Al Al O O Mg O O Al Al O O Mg O O Al Al O O Mg O Al O Si Y Si Si Y Si Si Y Si Si Y Si Si Y Si Si Y Si Si Y Si Si Y Si", "substrate_atoms": 63, "positions_from_the_learned_potential_A": [[1.28, 3.2, 6.7], [5.66, 3.94, 7.33], [4.09, 4.57, 7.25], [2.75, 3.1, 7.87], [5.61, 1.12, 8.94], [0.09, 4.37, 9.07], [4.18, 5.61, 8.98], [1.35, 0.05, 9.31], [2.71, 4.44, 9.32], [2.79, 1.27, 9.05], [0.01, 2.7, 10.11], [1.56, 0.08, 11.11], [4.09, 0.01, 10.99], [2.87, 1.45, 11.13], [2.83, 4.28, 11.15], [4.12, 2.85, 11.23], [1.57, 2.84, 11.26], [5.64, 5.7, 12.16], [2.85, 4.12, 13.05], [2.85, 1.58, 13.05], [1.43, 2.85, 13.16], [4.28, 2.85, 13.16], [0.0, 1.58, 13.27], [5.7, 4.12, 13.27], [2.85, -0.0, 14.16], [4.43, 2.85, 15.06], [1.27, 2.85, 15.06], [-0.0, 4.28, 15.17], [-0.0, 1.43, 15.17], [1.27, -0.0, 15.28], [4.43, -0.0, 15.28], [2.85, 2.85, 16.18], [5.7, 1.27, 17.08], [5.7, 4.43, 17.08], [4.28, -0.0, 17.19], [1.43, -0.0, 17.19], [2.85, 4.43, 17.3], [2.85, 1.27, 17.3], [5.7, 2.85, 18.2], [1.58, -0.0, 19.09], [4.12, -0.0, 19.09], [2.85, 1.43, 19.2], [2.85, 4.28, 19.2], [4.12, 2.85, 19.31], [1.58, 2.85, 19.31], [5.7, 5.65, 20.2], [2.85, 4.12, 21.12], [2.86, 1.58, 21.11], [1.43, 2.85, 21.21], [4.27, 2.86, 21.2], [0.0, 1.58, 21.24], [0.01, 4.09, 21.36], [2.91, 0.0, 22.25], [4.43, 2.78, 23.18], [1.27, 2.76, 23.13], [5.66, 4.23, 23.34], [5.67, 1.35, 23.04], [1.29, 0.03, 23.38], [4.53, 5.68, 23.26], [2.83, 2.65, 24.32], [0.32, 4.23, 25.16], [1.52, 5.58, 25.18], [2.73, 1.12, 25.42], [1.46, 5.48, 39.38], [4.32, 5.48, 38.31], [1.48, 5.48, 37.11], [2.9, 1.21, 35.9], [2.89, 4.06, 34.73], [2.9, 1.21, 33.61], [4.32, 5.48, 32.43], [1.47, 5.49, 31.33], [4.34, 5.47, 30.15], [2.87, 4.08, 28.97], [2.89, 1.25, 27.57], [2.98, 4.09, 26.74], [4.32, 2.63, 39.38], [1.47, 2.63, 38.31], [4.33, 2.63, 37.11], [0.05, 4.06, 35.9], [0.04, 1.21, 34.73], [0.04, 4.06, 33.61], [1.47, 2.63, 32.43], [4.32, 2.63, 31.31], [1.45, 2.65, 30.15], [0.06, 1.2, 28.96], [0.06, 4.06, 27.34], [5.65, 1.26, 26.72]], "relaxed_positions_A": [[1.28, 3.2, 6.7], [5.66, 3.94, 7.33], [4.09, 4.57, 7.25], [2.75, 3.1, 7.87], [5.61, 1.12, 8.94], [0.09, 4.37, 9.07], [4.18, 5.61, 8.98], [1.35, 0.05, 9.31], [2.71, 4.44, 9.32], [2.79, 1.27, 9.05], [0.01, 2.7, 10.11], [1.56, 0.08, 11.11], [4.09, 0.01, 10.99], [2.87, 1.45, 11.13], [2.83, 4.28, 11.15], [4.12, 2.85, 11.23], [1.57, 2.84, 11.26], [5.64, 5.7, 12.16], [2.85, 4.12, 13.05], [2.85, 1.58, 13.05], [1.43, 2.85, 13.16], [4.28, 2.85, 13.16], [0.0, 1.58, 13.27], [5.7, 4.12, 13.27], [2.85, 0.0, 14.16], [4.43, 2.85, 15.06], [1.27, 2.85, 15.06], [0.0, 4.28, 15.17], [0.0, 1.43, 15.17], [1.27, 0.0, 15.28], [4.43, 0.0, 15.28], [2.85, 2.85, 16.18], [5.7, 1.27, 17.08], [5.7, 4.43, 17.08], [4.28, 0.0, 17.19], [1.43, 0.0, 17.19], [2.85, 4.43, 17.3], [2.85, 1.27, 17.3], [5.7, 2.85, 18.2], [1.58, 0.0, 19.09], [4.12, 0.0, 19.09], [2.85, 1.43, 19.2], [2.85, 4.28, 19.2], [4.12, 2.85, 19.31], [1.58, 2.85, 19.31], [5.7, 5.65, 20.21], [2.85, 4.12, 21.13], [2.86, 1.57, 21.12], [1.44, 2.85, 21.22], [4.27, 2.86, 21.21], [0.01, 1.57, 21.25], [0.01, 4.09, 21.36], [2.9, -0.0, 22.27], [4.42, 2.78, 23.18], [1.27, 2.76, 23.14], [5.66, 4.22, 23.36], [5.67, 1.34, 23.06], [1.29, 0.03, 23.41], [4.53, 5.68, 23.27], [2.84, 2.63, 24.33], [0.3, 4.23, 25.18], [1.49, 5.59, 25.22], [2.7, 1.13, 25.45], [1.45, 5.47, 39.33], [4.31, 5.47, 38.26], [1.47, 5.47, 37.06], [2.88, 1.21, 35.85], [2.88, 4.05, 34.68], [2.88, 1.2, 33.56], [4.31, 5.47, 32.38], [1.46, 5.48, 31.29], [4.33, 5.46, 30.11], [2.86, 4.07, 28.95], [2.86, 1.24, 27.62], [2.99, 4.09, 26.73], [4.3, 2.62, 39.33], [1.46, 2.62, 38.26], [4.32, 2.62, 37.06], [0.03, 4.06, 35.85], [0.03, 1.2, 34.68], [0.03, 4.05, 33.56], [1.46, 2.62, 32.38], [4.31, 2.62, 31.29], [1.43, 2.64, 30.11], [0.04, 1.19, 28.92], [0.06, 4.08, 27.37], [5.61, 1.28, 26.69]], "largest_force_eV_per_A": 0.064}, "notes_on_the_results": {"warnings": ["MgAl₂O₄'s bare levels, and so the dipole, are those of its partly filled plane, and may be far from a real surface's. So may the line-up, where the crystals hardly bond.", "Alone, the slab of MgAl₂O₄ has rearranged, moving an atom of O by 2.8 Å. Its bare levels are that slab's, and the work is measured against it.", "The method joins the film to the table's slab again only where under 0.5 J/m² of work is left, so this joined cell is the search's own, and may not be the lowest. A lower one would have a higher work, and could have another line-up and dipole.", "The comparison with measurements had each search's own bare slabs and joined cell, so it doesn't test a work that is found this way."], "why_null": "Values of electron_barrier_eV, hole_barrier_eV, work_of_separation_J_per_m2, shortest_distance_across_A, interface_dipole_eV and bonding that aren't known to be sound are left out."}, "run_times": ["structure search with the learned potential PET-MAD and D3 (87 atoms): 292 s on 16 vCPUs (AMD EPYC).", "r²SCAN+rVV10 potentials and edges of a bulk crystal in our DFT code (14 atoms): 4 s on 16 vCPUs (AMD EPYC).", "HSE06 band edges of a bulk crystal in our DFT code (14 atoms): 11 s on 16 vCPUs (Intel Xeon).", "r²SCAN+rVV10 relaxation of a slab in our DFT code, 3 runs (24 to 87 atoms): 37 to 288 s each on 16 vCPUs (AMD EPYC, Intel Xeon).", "r²SCAN+rVV10 single point of a slab in our DFT code, 3 runs (24 to 87 atoms): 24 to 181 s each on 16 vCPUs (Intel Xeon).", "r²SCAN+rVV10 single point of the table's slab in our DFT code (63 atoms): 81 s on 16 vCPUs (Intel Xeon).", "HSE06 band edges of MgAl₂O₄, at listed points and over the zone, in our DFT code (14 atoms): 17 s on 16 vCPUs (AMD EPYC)."]}